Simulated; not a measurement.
{"series": "Guests at the Σ5 (001) twist boundary of Ir (fcc)", "what_changes": "the guest", "about": "These values are gathered from the members' own records, and the series may have further members that aren't given here. A pair of members is compared in the methods that have both. The methods disagree on it if two put it in opposite orders, each by more than any stated margin, and it's otherwise too close to tell if one is within that margin. Signs are counted likewise. A percentage is null where the mean size is within the margin. Agreement between methods doesn't show that they're right.", "quantities": [{"quantity": "segregation energy, in eV: the guest's lowest form at the boundary less its lowest in the bulk, so negative where it's bound", "methods_and_checks": [{"for": ["H", "B", "C", "N", "O", "F", "Mg", "Al", "Si", "P", "S", "Cl", "Ti", "Cu", "Zn", "Ge", "Mo", "Ru", "Ag", "Sn", "Ta", "W", "Th"], "about": "r²SCAN relaxations, from a learned potential's search, with the other methods as single points on those structures, scaled to their own lattices. They're at 0 K, with one guest in a small periodic cell. In our tests on 14 cases in metals, twice the area moved the lowest segregation energy by 0.04 eV on average (6% of the mean size, and at most 0.20 eV), and the change in the work of separation by 0.05 eV on average (5% of the mean size, and at most 0.39 eV). Harder searches on other potentials found a form over 0.05 eV lower, in the bulk or at the boundary, in none of 40 random cases, and on the faces in 1 of 40. This sort missed its lab check, of segregation energies in metals. Differences between guests' enthalpies in one metal were off by 0.43 eV, or 139% of their measured size. The median of three of our higher-energy boundaries stood for a polycrystal. Ours is the lowest site's energy at 0 K, while a measurement is made hot, and averages over many sites."}, {"for": ["Mn", "Co"], "about": "r²SCAN relaxations, from a learned potential's search, with the other methods as single points on those structures, scaled to their own lattices. They're at 0 K, with one guest in a small periodic cell. In our tests on 14 cases in metals, twice the area moved the lowest segregation energy by 0.04 eV on average (6% of the mean size, and at most 0.20 eV), and the change in the work of separation by 0.05 eV on average (5% of the mean size, and at most 0.39 eV). Harder searches on other potentials found a form over 0.05 eV lower, in the bulk or at the boundary, in none of 40 random cases, and on the faces in 1 of 40. This sort missed its lab check, of segregation energies in metals. Differences between guests' enthalpies in one metal were off by 0.43 eV, or 139% of their measured size. The median of three of our higher-energy boundaries stood for a polycrystal. Ours is the lowest site's energy at 0 K, while a measurement is made hot, and averages over many sites."}], "members": [{"member": "H", "r²SCAN": -0.73, "PBEsol": -0.63, "RPBE": -0.63}, {"member": "B", "r²SCAN": -1.37, "PBEsol": -1.49, "RPBE": -1.25}, {"member": "C", "note": "In PBEsol, at the boundary, there's no value. Another form or spin state lies over 0.05 eV below r²SCAN's lowest there, in that method.", "r²SCAN": -1.21, "RPBE": -1.03}, {"member": "N", "r²SCAN": -1.57, "PBEsol": -1.7, "RPBE": -1.48}, {"member": "O", "r²SCAN": -1.39, "PBEsol": -1.49, "RPBE": -1.33}, {"member": "F", "r²SCAN": -1.64, "PBEsol": -1.52, "RPBE": -1.49}, {"member": "Mg", "r²SCAN": -0.5, "PBEsol": -0.55, "RPBE": -0.53}, {"member": "Al", "r²SCAN": -0.2, "PBEsol": -0.25, "RPBE": -0.21}, {"member": "Si", "r²SCAN": -0.76, "PBEsol": -0.77, "RPBE": -0.73}, {"member": "P", "r²SCAN": -1.62, "PBEsol": -1.5, "RPBE": -1.45}, {"member": "S", "r²SCAN": -1.75, "PBEsol": -1.63, "RPBE": -1.54}, {"member": "Cl", "r²SCAN": -2.05, "PBEsol": -1.9, "RPBE": -1.84}, {"member": "Ti", "r²SCAN": -0.19, "PBEsol": -0.18, "RPBE": -0.17}, {"member": "Mn", "r²SCAN": -0.21, "RPBE": -0.09}, {"member": "Co", "r²SCAN": -0.15, "PBEsol": -0.23, "RPBE": -0.18}, {"member": "Cu", "r²SCAN": -0.27, "PBEsol": -0.26, "RPBE": -0.3}, {"member": "Zn", "r²SCAN": -0.33, "PBEsol": -0.35, "RPBE": -0.37}, {"member": "Ge", "r²SCAN": -0.84, "PBEsol": -0.86, "RPBE": -0.79}, {"member": "Mo", "r²SCAN": -0.19, "PBEsol": -0.19, "RPBE": -0.18}, {"member": "Ru", "r²SCAN": -0.05, "PBEsol": -0.04, "RPBE": -0.04}, {"member": "Ag", "r²SCAN": -0.88, "PBEsol": -0.85, "RPBE": -0.85}, {"member": "Sn", "r²SCAN": -0.86, "PBEsol": -0.93, "RPBE": -0.86}, {"member": "Ta", "r²SCAN": -0.24, "PBEsol": -0.25, "RPBE": -0.23}, {"member": "W", "r²SCAN": -0.21, "PBEsol": -0.21, "RPBE": -0.19}, {"member": "Th", "r²SCAN": -2.22, "PBEsol": -2.2, "RPBE": -2.04}], "agreement": {"margin": 0.05, "RPBE against r²SCAN": {"on_each_member's_sign": {"agree": 24, "disagree": 0, "too_close_to_tell": 1}, "on_each_pair's_order": {"agree": 268, "disagree": 1, "too_close_to_tell": 31}, "mean_difference": 0.0652, "mean_absolute_difference_as_percent_of_the_mean_size": 8.9, "mean_absolute_difference_in_changes_between_members_as_percent_of_their_mean_size": 12.1}, "PBEsol against r²SCAN": {"on_each_member's_sign": {"agree": 22, "disagree": 0, "too_close_to_tell": 1}, "on_each_pair's_order": {"agree": 221, "disagree": 2, "too_close_to_tell": 30}, "mean_difference": 0.0013, "mean_absolute_difference_as_percent_of_the_mean_size": 6.7, "mean_absolute_difference_in_changes_between_members_as_percent_of_their_mean_size": 11.4}}}, {"quantity": "change in the ideal work of separation, in eV for each guest, when the boundary is parted into two free faces, with the guest in its lowest form on or just under either face", "methods_and_checks": [{"for": ["H", "B", "C", "N", "O", "F", "Mg", "Al", "Si", "P", "S", "Cl", "Ti", "Cu", "Zn", "Ge", "Mo", "Ru", "Ag", "Sn", "Ta", "W", "Th"], "about": "r²SCAN relaxations, from a learned potential's search, with the other methods as single points on those structures, scaled to their own lattices. They're at 0 K, with one guest in a small periodic cell. In our tests on 14 cases in metals, twice the area moved the lowest segregation energy by 0.04 eV on average (6% of the mean size, and at most 0.20 eV), and the change in the work of separation by 0.05 eV on average (5% of the mean size, and at most 0.39 eV). Harder searches on other potentials found a form over 0.05 eV lower, in the bulk or at the boundary, in none of 40 random cases, and on the faces in 1 of 40. This sort passed its lab check, of the sign of a guest's effect on cohesion in metals. Most of those measurements are loose, and the size of the change is unchecked."}, {"for": ["Mn", "Co"], "about": "r²SCAN relaxations, from a learned potential's search, with the other methods as single points on those structures, scaled to their own lattices. They're at 0 K, with one guest in a small periodic cell. In our tests on 14 cases in metals, twice the area moved the lowest segregation energy by 0.04 eV on average (6% of the mean size, and at most 0.20 eV), and the change in the work of separation by 0.05 eV on average (5% of the mean size, and at most 0.39 eV). Harder searches on other potentials found a form over 0.05 eV lower, in the bulk or at the boundary, in none of 40 random cases, and on the faces in 1 of 40. This sort passed its lab check, of the sign of a guest's effect on cohesion in metals. Most of those measurements are loose, and the size of the change is unchecked."}], "members": [{"member": "H", "r²SCAN": -1.09, "PBEsol": -1.04, "RPBE": -1.0}, {"member": "B", "r²SCAN": -1.15, "PBEsol": -0.99, "RPBE": -0.93}, {"member": "C", "note": "In PBEsol, at the boundary, there's no value. Another form or spin state lies over 0.05 eV below r²SCAN's lowest there, in that method.", "r²SCAN": -1.81, "RPBE": -1.65}, {"member": "N", "r²SCAN": -1.45, "PBEsol": -1.55, "RPBE": -1.43}, {"member": "O", "r²SCAN": -2.51, "PBEsol": -2.7, "RPBE": -2.57}, {"member": "F", "r²SCAN": -3.04, "PBEsol": -3.25, "RPBE": -3.02}, {"member": "Mg", "r²SCAN": -0.64, "PBEsol": -0.79, "RPBE": -0.43}, {"member": "Al", "r²SCAN": -0.37, "PBEsol": -0.38, "RPBE": -0.18}, {"member": "Si", "r²SCAN": -1.26, "PBEsol": -1.13, "RPBE": -1.07}, {"member": "P", "r²SCAN": -2.79, "PBEsol": -2.67, "RPBE": -2.58}, {"member": "S", "r²SCAN": -3.79, "PBEsol": -3.73, "RPBE": -3.55}, {"member": "Cl", "r²SCAN": -4.59, "PBEsol": -4.43, "RPBE": -4.43}, {"member": "Ti", "r²SCAN": -0.14, "PBEsol": -0.11, "RPBE": -0.14}, {"member": "Mn", "r²SCAN": -0.17, "RPBE": 0.03}, {"member": "Co", "r²SCAN": -0.1, "PBEsol": 0.16, "RPBE": 0.14}, {"member": "Cu", "r²SCAN": -0.49, "PBEsol": -0.53, "RPBE": -0.51}, {"member": "Zn", "r²SCAN": -0.86, "PBEsol": -0.93, "RPBE": -0.83}, {"member": "Ge", "r²SCAN": -1.9, "PBEsol": -1.81, "RPBE": -1.75}, {"member": "Mo", "r²SCAN": -0.13, "PBEsol": -0.1, "RPBE": -0.12}, {"member": "Ru", "r²SCAN": -0.02, "PBEsol": -0.02, "RPBE": -0.03}, {"member": "Ag", "r²SCAN": -1.08, "PBEsol": -1.01, "RPBE": -1.2}, {"member": "Sn", "r²SCAN": -2.09, "PBEsol": -2.05, "RPBE": -1.98}, {"member": "Ta", "r²SCAN": -0.14, "PBEsol": -0.11, "RPBE": -0.13}, {"member": "W", "r²SCAN": -0.16, "PBEsol": -0.12, "RPBE": -0.14}, {"member": "Th", "r²SCAN": -3.07, "PBEsol": -2.91, "RPBE": -2.51}], "agreement": {"margin": 0.05, "RPBE against r²SCAN": {"on_each_member's_sign": {"agree": 22, "disagree": 1, "too_close_to_tell": 2}, "on_each_pair's_order": {"agree": 273, "disagree": 8, "too_close_to_tell": 19}, "mean_difference": 0.113, "mean_absolute_difference_as_percent_of_the_mean_size": 9.3, "mean_absolute_difference_in_changes_between_members_as_percent_of_their_mean_size": 10.5}, "PBEsol against r²SCAN": {"on_each_member's_sign": {"agree": 21, "disagree": 1, "too_close_to_tell": 1}, "on_each_pair's_order": {"agree": 238, "disagree": 1, "too_close_to_tell": 14}, "mean_difference": 0.0287, "mean_absolute_difference_as_percent_of_the_mean_size": 6.7, "mean_absolute_difference_in_changes_between_members_as_percent_of_their_mean_size": 9.0}}}]}